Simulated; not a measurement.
{"formula": "FeNi9Al2", "space_group": "P4/mmm", "property": "magnetic ground state among collinear orders", "method": {"name": "r²SCAN", "program": "dft", "known_error": "On metals of V to Ni other than oxides and halides in our tests, it told rightly whether a magnet has a net moment or is an antiferromagnet in 82 of 96, made strong magnets' net moments 14% too large on average, and gave moments to 13 of 22 that have no magnetic order. Its competing phases and elements may have used any of our builds. Put on one zero, their energies agreed within 0.13 meV per atom in nine of ten, but about one magnetic run in fifty ended in another state."}, "notes": ["The moments are spins alone, and a site's is that within a sphere whose radius is about 0.4 of its atom's shortest bond.", "A label such as Ni1 counts that element's sites, in the structure's order.", "Moments that are too large can reverse the polarisation's sign, as they do in iron.", "In our tests r²SCAN made most magnetic metals' net moments too large, a few by over half. A weak moment can be several times too large, and even a large one may not be real."], "caution": "Some of these results are doubtful; see the notes after them.", "structure": {"cell": {"a": 3.526, "c": 10.548}, "sites": [["Fe", "1a", 0, 0, 0], ["Ni", "1c", 0.5, 0.5, 0], ["Ni", "2e", 0, 0.5, 0.5], ["Ni", "2h", 0.5, 0.5, 0.3331], ["Ni", "4i", 0, 0.5, 0.1642], ["Al", "2g", 0, 0, 0.3335]], "relaxed_in": "r²SCAN", "starting_structure": "a guess, made by putting other elements into a known structure and scaling its cell"}, "values": {"magnetic_order": "ferromagnetic", "kind_of_order_is_decided_in_this_method": true, "net_moment_μB_per_formula_unit": 7.17, "magnetisation_T": 0.64, "site_moments_μB": {"Fe": 3.2, "Ni1": 0.74, "Ni2": 0.34, "Ni3": 0.39, "Ni4": 0.63, "Al": -0.04}, "spin_polarisation_at_fermi_level_percent": -47, "list_of_orders": [{"order": "parallel spins", "energy_meV_per_magnetic_atom": 0}, {"order": "spins opposed in none of the Fe–Fe pairs at 3.53 Å, none at 4.99 Å and half at 10.55 Å", "energy_meV_per_magnetic_atom": 6.8}, {"order": "spins opposed in none of the Fe–Fe pairs at 3.53 Å, none at 4.99 Å and all at 10.55 Å", "energy_meV_per_magnetic_atom": 11.8}, {"order": "spins opposed in half of the Fe–Fe pairs at 3.53 Å, half at 4.99 Å and all at 10.55 Å", "energy_meV_per_magnetic_atom": 69}, {"order": "spins opposed in all of the Fe–Fe pairs at 3.53 Å, none at 4.99 Å and all at 10.55 Å", "energy_meV_per_magnetic_atom": 74}]}, "ground_state": {"method": "r²SCAN", "program": "dft", "energy_above_hull_meV_per_atom": 0}, "notes_on_the_results": {"notes": ["By their coarse meshes of k-points, the list's energies can be several meV off.", "The polarisation is averaged over about 0.1 eV, and is negative since it favours the minority spin.", "This is the lowest state found from ten collinear starts. The list's distances and energies, per magnetic atom, are from rougher runs with fewer k-points, on the structure relaxed from parallel spins. With the two compared states relaxed and with the full k-points, the best other state of short period (spins opposed in none of the pairs at 3.53 Å, none at 4.99 Å and all at 10.55 Å) lies 13.3 meV per magnetic atom higher. An order that turns over less often, as with two layers up and two down, or unevenly, as with one spin in four, lies closer to parallel spins, at +6.8 meV per magnetic atom in the rougher runs, but isn't counted as the best other state. The list leaves out further states, from +69 up. The atoms that count as magnetic here are all of the Fe and 5/9 of the Ni."]}}